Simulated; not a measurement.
{"property": "local vibrational modes of a defect", "host": "4H-SiC", "formula": "SiC", "defect": "C on a site of Si paired with O on a site of C", "symbol": "C_Si–O_C", "charge": "0", "space_group_of_the_host": "P6_3mc", "series": ["Local modes of C on a site of Si paired with another defect, in 4H-SiC", "Local modes of C_Si–O_C in 4H-SiC, by charge", "Local modes of C_Si–O_C(0) across hosts"], "method": "Every value is calculated by DFT, and not measured, in the plane-wave PAW program VASP 6.6.1, and is in the meta-GGA r²SCAN unless it's under another method's name. The cell has 96 sites, on the lattice of r²SCAN in our DFT code, with one mean-value k-point, a cutoff of 500 eV and the PAW files C_GW_new, O_GW_new and Si. Each run began with a rough one in PBEsol. The form and spin that it starts from were the lowest at this charge in HSE06, in a search of many sites, shapes and spins in our DFT code, on an earlier build, in which this charge is stable for some Fermi levels. That leaves out states whose carrier spreads into the host's bands. Such a search misses a lower form in about 4% of cases. r²SCAN relaxed that start, and moved each light atom (C#1 and O#2) by ±0.02 Å along three axes. The other force constants began as the perfect supercell's in r²SCAN, with guessed springs for new bonds. Those that a local mode needs were then calculated, by further moves along it, until at least 95% of it lay along calculated moves. That analysis is by our own code. To compare methods, the screened hybrid HSE06 and the GGAs PBEsol and RPBE were each set to relax the defect in that cell, and to move one light atom there along its stiffest axis. All keep that one lattice. Each method's own would change its values. There is no dispersion term, spin–orbit coupling, temperature or zero-point expansion of the lattice.", "lab_check": "For modes of heavier atoms, r²SCAN passed a check against 45 measured lines in semiconductors, with none in an oxide. It found no mode for one. Its harmonic values of the rest were 2.0% off on average and 9% at worst, and its changes between defects in one host were 8% off, with the right sign in 269 of the 270 that were over 3%. HSE06 was about 2% off, and PBEsol and RPBE 3 to 4% too low. Over both H and heavier atoms, 45 isotope shifts were 4.6% off. Most of the measured lines were read in abstracts, reviews and tables, and no mode in a gap of the host's bands was among them.", "known_error": "In 95 defects in oxides, nitrides and other crystals with wide gaps, a cell of about twice this size changed local modes by 0.5% on average and 2.6% at most, but for one that relaxed otherwise. A 2×2×2 k-mesh changed those of about 120 defects by 0.2% on average and 3% at most. Harder PAW files at 950 eV changed 115 defects' modes by 0.5% on average and 7% at most. Moving every atom changed three defects' by at most 0.2%. A mode near a band's edge can count as local in one cell and not in another, and one can be missed if it's weakly localised, above all in a gap, or if it lies mostly on a displaced neighbour. Under 1,000 cm⁻¹ HSE06's values, which come from its forces, are now and then rough. ", "definitions": "A local mode here lies outside the perfect crystal's phonon bands (over 1% above their top, or in a gap and 2.5% clear of them), and has at least 30% of its kinetic energy on the light atoms and their neighbours. The defect's other atoms may have modes of their own, which are given apart, and only where they were calculated and lie over 2% above the bands. The point group is that of the atoms within about 3 Å of the defect, to 0.05 Å. Modes that it makes degenerate are given as one, at their mean, since the cell's shape and its k-points can split them, and can lower the point group too. Wavenumbers are harmonic unless they're called anharmonic, and are for each element's commonest isotope. Whether a mode shows in infrared absorption or Raman scattering isn't calculated. A light atom's force constants and own wavenumbers are with every other atom held, along its three principal axes, and aren't lines of a spectrum. Its quartiles are those of the wavenumbers among which its kinetic energy along that axis is shared once all atoms move. Inside the host's bands these are rough, since they rest mostly on the perfect crystal's force constants, and are no sharp lines. A small v is a vacancy.", "structure_in_r²SCAN": {"shape": "One C lies 0.72 Å from a 4-fold site of Si, with 3 C at 1.60 to 1.61 Å. One O lies 0.36 Å from a 4-fold site of C, with 3 Si at 1.83 to 1.85 Å. Those two atoms are 2.96 Å apart.", "point_group": "Cs", "atoms_Å": {"C#1": "0.000 0.000 0.000", "O#2": "-0.002 -2.790 -1.000", "C#3": "1.384 0.184 -0.783", "C#4": "-1.389 0.183 -0.781", "C#5": "-0.004 -0.610 1.490", "Si#6": "-0.003 -2.511 -2.806", "Si#7": "1.568 -3.417 -0.261", "Si#8": "-1.573 -3.417 -0.260"}, "largest_force_left_eV/Å": 0.007}, "electrons_in_r²SCAN": {"net_spin_μB": 0, "least_gap_within_one_spin_at_the_k_point_eV": 1.21, "energies_of_other_net_spins_above_it_unrelaxed_eV": {"2 μB": 1.12}}, "top_of_the_host's_phonon_bands_in_r²SCAN": "956 cm⁻¹, from the force constants of a perfect cell of 160 sites. Those lack the long-range field of the longest longitudinal optical waves, which may lie higher, or in a gap. Without that field a gap among the optical bands can also close, and a mode in it then isn't listed.", "local_modes": "In r²SCAN none was found about C#1 and O#2, whose motion is shared among the host's own modes, or only weakly localised.", "light_atoms_in_r²SCAN": [{"atom": "C#1", "neighbours_Å": {"C#3": 1.601, "C#4": 1.604, "C#5": 1.61}, "principal_axes": [{"axis": "0.90 0.14 -0.40", "force_constant_eV/Å²": 25.3, "own_wavenumber_cm⁻¹": 758, "quartiles_cm⁻¹": [590, 830, 930]}, {"axis": "0.43 -0.28 0.86", "force_constant_eV/Å²": 24.9, "own_wavenumber_cm⁻¹": 750, "quartiles_cm⁻¹": [560, 830, 920]}, {"axis": "0.01 -0.95 -0.31", "force_constant_eV/Å²": 7.16, "own_wavenumber_cm⁻¹": 403, "quartiles_cm⁻¹": [330, 350, 410]}]}, {"atom": "O#2", "neighbours_Å": {"Si#6": 1.828, "Si#7": 1.845, "Si#8": 1.847}, "principal_axes": [{"axis": "0.25 -0.37 0.90", "force_constant_eV/Å²": 15.3, "own_wavenumber_cm⁻¹": 511, "quartiles_cm⁻¹": [470, 520, 550]}, {"axis": "-0.97 -0.10 0.23", "force_constant_eV/Å²": 15.0, "own_wavenumber_cm⁻¹": 504, "quartiles_cm⁻¹": [460, 510, 530]}, {"axis": "0.00 0.93 0.38", "force_constant_eV/Å²": 9.5, "own_wavenumber_cm⁻¹": 402, "quartiles_cm⁻¹": [310, 400, 450]}]}], "own_wavenumber_of_C#1_along_its_stiffest_axis": {"by_method_cm⁻¹": {"r²SCAN": 758, "HSE06": 787, "PBEsol": 800, "RPBE": 784}, "methods'_range_as_%_of_their_mean": 5.4}, "bonds_by_method_Å": {"mean from C#1 to C#3, C#4 and C#5": {"r²SCAN": 1.605, "HSE06": 1.599, "PBEsol": 1.575, "RPBE": 1.587}, "mean from O#2 to Si#6, Si#7 and Si#8": {"r²SCAN": 1.84, "HSE06": 1.837, "PBEsol": 1.844, "RPBE": 1.849}}, "host_crystal": {"primitive_cell_Å": ["3.0779 0.0000 0.0000", "-1.5390 2.6655 0.0000", "0.0000 0.0000 10.0772"], "supercell_matrices": {"96 sites": [[4, 2, 0], [-2, 2, 0], [1, 2, 1]]}}, "run_times": ["r²SCAN relaxation, force constants and local modes, in VASP, in the small cell (96 atoms): 3,252 s on 16 vCPUs (AMD EPYC).", "HSE06 relaxation and displacements, in VASP, in the small cell (96 atoms): 830 s on 32 vCPUs (Intel Xeon).", "PBEsol relaxation and displacements, in VASP, in the small cell (96 atoms): 276 s on 16 vCPUs (AMD EPYC).", "RPBE relaxation and displacements, in VASP, in the small cell (96 atoms): 175 s on 16 vCPUs (AMD EPYC).", "r²SCAN single point at another spin, in VASP, in the small cell (96 atoms): 180 s on 16 vCPUs (AMD EPYC)."]}